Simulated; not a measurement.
{"formula": "AcGaOS2", "space_group": "Pbcm", "property": "orbital make-up of the electronic states", "method": {"name": "r²SCAN, with Löwdin's projections of the states", "program": "our DFT code", "known_error": "In our tests on 61 crystals, our DFT code and VASP agreed within 0.05 eV on a centre and 1 point on a share nine times in ten, but another choice of orbitals often changes a share by 10 to 60% of itself, and typically moves a centre by 0.1 eV, or by 0.3 for an early metal's d and 0.7 for a metal's p."}, "notes": ["Our DFT code projects the states on free atoms' orbitals, made orthogonal by Löwdin's method, and our own script averages over energy, so counts and shares are approximate.", "A shell's centre is the mean energy of the middle 80% of its filled states, over all its element's atoms, and its marks are the means around their 10% and 90% points. Its count includes its share of the bonds, so a formally empty shell has one too.", "Energies are from the valence-band top, and states are counted down to −12 eV, or −17 for Ga 4s. A shell may have gaps between its marks, so its centre is a mean and needn't be a level. Weight in a distant band can pull a mark far out, and the centre too.", "The shares of the highest filled and the lowest empty state are means over any states that are degenerate with them. Those within 0.3 eV can differ, since a flatter band nearby can outweigh that state.", "The rest of the states lies in shells that aren't named, such as most elements' outer s, or in no orbital, as between the atoms. Most metals' empty p shells aren't projected on, so their neighbours' counts and shares take in part of that weight.", "The d shell of Ac is wide enough to take in part of the neighbours' states, so its weight in the filled states can be too high.", "The f shell of Ac is empty in the free atom, so its count is mixed in from other states, and its weight in the filled states depends much on the projection.", "r²SCAN puts the empty f levels of Ac too low, so their share of the lowest empty states can be too high.", "The values leave out spin–orbit coupling.", "The remaining notes are on the crystal's structure and ground state.", "The gap in r²SCAN is typically 20 to 30% too narrow, by our tests."], "caution": "Some of these results are doubtful; see the notes after them.", "values": {"filled_shells": {"Ga 4s": {"electrons_per_atom": 0.7, "centre_eV": -7.25, "lower_mark_eV": -12.6, "upper_mark_eV": -3.4}, "Ga 4p": {"electrons_per_atom": 1.1, "centre_eV": -4.9, "lower_mark_eV": -11.6, "upper_mark_eV": -1.9}, "Ac 6d": {"electrons_per_atom": 1.4, "centre_eV": -3.16, "lower_mark_eV": -9.2, "upper_mark_eV": -0.9}, "Ac 5f": {"electrons_per_atom": 0.5, "centre_eV": -3.21, "lower_mark_eV": -10.0, "upper_mark_eV": -0.7}, "O 2p": {"electrons_per_atom": 4.8, "centre_eV": -3.94, "lower_mark_eV": -6.5, "upper_mark_eV": -2.3}, "S 3p": {"electrons_per_atom": 4.6, "centre_eV": -2.01, "lower_mark_eV": -4.2, "upper_mark_eV": -0.6}}, "shares_within_0.3_eV_of_the_valence_band_top_percent": {"S 3p": 86, "Ac 6d": 6, "Ac 5f": 3, "O 2p": 2, "Ga 4p": 1, "the rest": 2}, "shares_within_0.3_eV_of_the_conduction_band_bottom_percent": {"Ac 6d": 52, "Ac 5f": 12, "Ga 4s": 8, "S 3p": 6, "Ga 4p": 5, "O 2p": 1, "the rest": 16}, "shares_of_the_highest_filled_state_percent": {"S 3p": 89, "Ac 5f": 3, "O 2p": 3, "Ac 6d": 1, "Ga 4p": 1, "the rest": 2}, "shares_of_the_lowest_empty_state_percent": {"Ac 6d": 68, "Ac 5f": 15, "Ga 4p": 4, "O 2p": 1, "the rest": 11}}, "structure": {"cell": {"a": 5.895, "b": 11.885, "c": 5.659}, "sites": [["Ga", "4d", 0.0212, 0.1676, 0.25], ["Ac", "4d", 0.347, 0.8934, 0.25], ["O", "4c", 0.8849, 0.25, 0], ["S", "4d", 0.1563, 0.4987, 0.25], ["S", "4d", 0.3958, 0.1563, 0.25]], "relaxed_in": "r²SCAN", "starting_structure": "a guess, made by putting other elements into another crystal's structure, and relaxing or resizing it with learned potentials"}, "ground_state": {"method": "r²SCAN", "program": "our DFT code", "energy_above_hull_meV_per_atom": 0, "magnetic_order": "none"}, "notes_on_the_results": {"notes": ["What a shell has below the lowest energy that is counted, as in the 2s bands of N, O and F, is left out, so its count can be short. That limit may run through a band here, so the marks and centres of Ga 4p may depend on it."]}, "run_times": {"this_property": ["Our DFT code, r²SCAN single point with density of states (20 atoms, 75 k-points, 500-point k-mesh for the density of states): 1.7 min on 16 vCPUs (Intel Xeon)."]}}